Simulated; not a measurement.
{"material": "C2/m Y₂Si₂O₇(010) on P4₂/mnm SnO₂(110)", "family": "junctions of semiconductors and insulators", "design": {"substrate": "SnO2", "film": "Y2Si2O7", "fit": 1}, "method": "One abrupt interface between two stoichiometric slabs in vacuum, at 0 K, with the film strained to the substrate. Indices are on the axes of each space group's standard setting. Each crystal was relaxed beforehand in r²SCAN+rVV10 in VASP. The learned potential PET-MAD ranked its faces and endings, and with D3 chose the arrangement, and but for magnetic metals and some other magnets set the film's thinning and inner displacements and each slab's far face, which DFT holds as they are. r²SCAN+rVV10 in our DFT code (PAW, 480 eV, dipole correction) relaxed up to 6 Å on each side of the interface, and the same atoms of each slab alone, for up to three pairs of endings. The values are those of the pair with the highest work of separation less the cost of its two cuts, which is the potential's less what the bare slabs gain in DFT. Band edges are those of the unstrained bulk crystals in HSE06, plus any spin–orbit shift from r²SCAN in VASP, lined up by the atoms' potentials in each slab's middle, and followed to the interface along any field there.", "check_against_measurements": {"summary": "The valence offsets were compared with published measurements on 103 pairs, whatever face was measured, and the conduction offsets on 40, many of them derived from measured gaps. They were 0.91 and 0.93 eV off (root mean square). Half of the valence offsets were within 0.38 eV, but 19 missed by over 1 eV, and the worst by 3.9 eV. Sorted afterwards, those with a face that is said to be made neutral by a partly filled plane, or with a warning of a field, did no better than predicting no change, and those with a gap of over 6 eV were about 1.2 eV off. The work and the dipole are unchecked. About a fifth of the library was added after this comparison: most of its magnets, ordered alloys and semimetals, every crystal of over 24 atoms, and those with Pr, Nd or a noble gas.", "properties": {"valence offset": {"bar": "missed, with a mean error in a change of 0.92 eV, against a bar of 0.35 and 1.76 for predicting no change", "least_change_taken_as_resolved": "0.95 eV"}, "conduction offset": {"bar": "missed, with a mean error in a change of 0.70 eV, against a bar of 0.35 and 1.42 for predicting no change", "least_change_taken_as_resolved": "0.95 eV"}}}, "warnings": ["Nothing tests how far the two crystals would react in time, or whether this interface could be grown. Other faces, endings or oxygen contents can give very different values."], "substrate": {"formula": "SnO2", "space_group": "P4_2/mnm", "lattice_lengths_A": [4.752, 4.752, 3.205], "face": "(110)", "cells_in_the_ending": 1, "outer_planes_before_relaxing": "O, Sn₂O₂ at 1.3 Å, O at 2.6 Å", "on_the_relaxed_bare_face": "each element's outermost atom lies at a depth of 0.0 Å for O and 1.2 Å for Sn", "hse06_gap_eV": 2.85, "r2scan_rvv10_gap_without_spin_orbit_coupling_eV": 1.75, "spin_orbit_coupling_included": true, "bare_ionisation_energy_eV": 9.12, "bare_electron_affinity_eV": 6.27}, "film": {"formula": "Y2Si2O7", "space_group": "C2/m", "lattice_lengths_A": [6.876, 8.965, 4.718], "face": "(010)", "cells_in_the_ending": 1, "outer_planes_before_relaxing": "Y, O₂ at 0.4 Å, Si₂O₃ at 1.7 Å", "on_the_relaxed_bare_face": "each element's outermost atom lies at a depth of 0.0 Å for Y, 0.1 Å for O and 1.4 Å for Si", "note": "The lattice lengths are the unstrained crystal's, and the bare levels the strained film's.", "hse06_gap_eV": 6.62, "r2scan_rvv10_gap_without_spin_orbit_coupling_eV": 5.37, "spin_orbit_coupling_included": true, "bare_ionisation_energy_eV": 6.31, "bare_electron_affinity_eV": -0.31}, "fit": "2 cells of Y₂Si₂O₇(010) on 3 of SnO₂(110), with [101] along [1-11], in 64.6 Å² and 218 atoms; the film is strained by +2.5% and −0.8% in the plane and −0.3% along its normal", "values": {"valence_offset_eV": 0.37, "conduction_offset_eV": 4.14, "work_of_separation_J_per_m2": 1.12, "shortest_distance_across_A": 2.05, "interface_dipole_eV": -2.44, "alignment": "staggered (type II), with the lower conduction edge in SnO₂ and the higher valence edge in Y₂Si₂O₇"}, "standard_errors": {}, "definitions": {"valence_offset_eV": "The film's valence edge less the substrate's.", "conduction_offset_eV": "The film's conduction edge less the substrate's.", "work_of_separation_J_per_m2": "The energy to part the interface into two relaxed slabs, with the film still strained.", "shortest_distance_across_A": "The shortest distance between an atom of the substrate and one of the film.", "interface_dipole_eV": "How far joining raises the film's levels against the substrate's, from where a common vacuum level puts them."}, "search": ["the learned potential PET-MAD, with D3's dispersion, relaxed 32 placings, and has a work of separation of 1.06 J/m² for this one", "SnO₂ ends, before relaxing and in one cell of its face, in O, Sn₂O₂ at 1.3 Å, O at 2.6 Å", "Y₂Si₂O₇ ends, before relaxing and in one cell of its face, in Y, O₂ at 0.4 Å, Si₂O₃ at 1.7 Å"], "other_endings": [], "bonding": "shortest distance across 2.05 Å (O–Sn, the film's atom first); contacts within 1.17 times their covalent radii and 0.7 Å of both atoms' shortest: O–Sn 4.6 per nm² at 2.05–2.22 Å, Y–O 9.3 per nm² at 2.19–2.75 Å", "structure": {"cell_A": [[3.205, 6.72, 0.0], [-6.41, 6.72, 0.0], [0.0, 0.0, 56.0]], "symbols": "O Sn Sn O O O O Sn Sn O O O O Sn Sn O O O O Sn Sn O O O O Sn Sn O O O O Sn Sn O O O O Sn Sn O O O O Sn Sn O O O O Sn Sn O O O O Sn Sn O O O O Sn Sn O O O O Sn Sn O O O O Sn Sn O O O O Sn Sn O O O O Sn Sn O O O O Sn Sn O O O O Sn Sn O O O O Sn Sn O O O Y O O Si Si O O O O O Y Y O O Si Si O O O O O Y Y O O Si Si O O O O O Y Y O O Si Si O O O O O Y Y O O Si Si O O O O O Y Y O O Si Si O O O O O Y Y O O Si Si O O O O O Y Y O O Si Si O O O O O Y Y O O Si Si O O O O O Y Y O O Si Si O O O O O Y", "substrate_atoms": 108, "positions_from_the_learned_potential_A": [[3.2, 6.72, 7.0], [-3.21, 10.08, 8.44], [-4.81, 6.72, 8.16], [-1.6, 8.83, 8.17], [-1.6, 11.32, 8.17], [-3.2, 13.44, 9.61], [-3.21, 10.08, 10.43], [-3.2, 6.72, 11.66], [-1.6, 10.08, 11.75], [-4.81, 5.4, 11.71], [-1.6, 8.03, 11.71], [-3.2, 10.08, 13.0], [-3.2, 6.72, 13.75], [-3.2, 10.08, 15.06], [-1.6, 6.72, 15.06], [-1.6, 8.77, 15.06], [-1.6, 11.39, 15.06], [-3.2, 6.72, 16.37], [-3.2, 10.08, 17.11], [-3.2, 6.72, 18.42], [-1.6, 10.08, 18.42], [-4.81, 5.41, 18.42], [-1.6, 8.03, 18.42], [-3.2, 10.08, 19.73], [-3.2, 6.72, 20.47], [-3.19, 10.08, 21.8], [-1.66, 6.72, 21.82], [-1.6, 8.77, 21.79], [-1.61, 11.39, 21.75], [-3.21, 6.69, 23.16], [-3.13, 10.18, 23.88], [-3.22, 6.82, 25.95], [-1.55, 10.1, 25.38], [-4.95, 5.5, 25.81], [-1.57, 8.05, 25.48], [-3.31, 10.02, 26.42], [-0.0, 6.72, 7.0], [-0.0, 3.36, 8.44], [1.6, 6.72, 8.16], [-4.81, 8.83, 8.17], [1.6, 4.6, 8.17], [0.0, 6.72, 9.61], [-0.0, 3.36, 10.43], [-3.2, 13.44, 11.66], [-4.81, 10.08, 11.75], [1.6, 5.4, 11.71], [-4.81, 8.03, 11.71], [-0.0, 3.36, 13.0], [0.0, 0.0, 13.75], [0.0, 3.36, 15.06], [-4.81, 6.72, 15.06], [-4.81, 8.77, 15.06], [1.6, 4.67, 15.06], [0.0, 0.0, 16.37], [0.0, 3.36, 17.11], [0.0, 0.0, 18.42], [-4.81, 10.08, 18.42], [1.6, 5.41, 18.42], [-4.81, 8.03, 18.42], [0.0, 3.36, 19.73], [0.0, 0.0, 20.47], [0.01, 3.35, 21.72], [-4.75, 6.72, 21.8], [-4.79, 8.78, 21.81], [1.61, 4.67, 21.79], [-6.4, 6.72, 23.06], [0.03, 3.35, 23.74], [0.0, 0.05, 25.03], [1.6, 3.39, 25.1], [1.62, 5.5, 25.24], [-4.81, 8.0, 25.35], [-0.04, 3.54, 26.23], [-3.21, 6.72, 7.0], [-0.0, 10.08, 8.44], [-1.6, 6.72, 8.16], [-1.6, 2.11, 8.17], [-1.6, 4.6, 8.17], [-3.2, 6.72, 9.61], [-0.0, 10.08, 10.43], [-0.0, 6.72, 11.66], [-1.6, 3.36, 11.75], [-1.6, 5.4, 11.71], [1.6, 8.03, 11.71], [-3.2, 3.36, 13.0], [-0.0, 6.72, 13.75], [-0.0, 10.08, 15.06], [1.6, 6.72, 15.06], [-1.6, 2.05, 15.06], [-1.6, 4.67, 15.06], [-0.0, 6.72, 16.37], [-0.0, 10.08, 17.11], [-0.0, 6.72, 18.42], [-1.6, 3.36, 18.42], [-1.6, 5.41, 18.42], [1.6, 8.03, 18.42], [-0.0, 10.08, 19.73], [-0.0, 6.72, 20.47], [-0.02, 10.09, 21.76], [1.6, 6.72, 21.72], [-1.62, 2.05, 21.83], [-1.6, 4.65, 21.81], [-0.01, 6.7, 23.09], [-0.09, 10.11, 23.84], [-0.0, 6.78, 25.07], [-1.61, 3.4, 24.97], [-1.56, 5.56, 25.62], [1.6, 8.04, 25.2], [-2.99, 3.52, 26.42], [-3.06, 11.42, 49.0], [-1.46, 9.88, 48.94], [-3.06, 6.24, 48.94], [-3.88, 6.62, 47.6], [-0.64, 9.5, 47.6], [0.14, 8.06, 47.61], [-5.13, 5.56, 47.44], [-2.59, 3.84, 47.44], [-2.94, 6.51, 46.24], [-1.58, 9.61, 46.24], [-3.06, 11.42, 45.73], [-2.26, 8.06, 44.79], [-5.58, 6.29, 44.35], [-2.14, 3.11, 44.35], [-3.09, 3.25, 43.03], [-4.63, 6.15, 43.03], [-3.86, 4.7, 43.03], [-1.07, 8.86, 43.03], [-3.44, 7.26, 43.03], [-2.15, 3.12, 41.7], [-5.57, 6.28, 41.7], [-2.26, 8.06, 41.31], [-3.06, 11.42, 40.28], [-1.57, 9.64, 39.89], [-2.95, 6.48, 39.89], [-3.89, 6.61, 38.56], [-0.63, 9.51, 38.56], [0.15, 8.06, 38.56], [-5.08, 5.5, 38.56], [-2.64, 3.9, 38.56], [-2.95, 6.48, 37.23], [-1.57, 9.64, 37.23], [-3.06, 11.42, 36.84], [-2.26, 8.06, 35.82], [-5.57, 6.28, 35.42], [-2.15, 3.12, 35.42], [-3.09, 3.25, 34.09], [-4.63, 6.15, 34.09], [-3.86, 4.7, 34.09], [-1.07, 8.86, 34.09], [-3.44, 7.26, 34.09], [-2.13, 3.13, 32.78], [-5.56, 6.31, 32.78], [-2.27, 8.05, 32.3], [-2.97, 11.43, 31.39], [-1.49, 9.66, 31.03], [-2.7, 6.47, 30.73], [-3.79, 6.68, 29.53], [-0.62, 9.48, 29.63], [0.12, 8.02, 29.62], [-5.0, 5.61, 29.65], [-2.57, 3.82, 29.68], [-3.15, 6.56, 27.97], [-1.6, 9.78, 28.4], [-3.05, 11.42, 28.11], [-1.46, 4.7, 49.0], [0.14, 3.16, 48.94], [1.75, 6.24, 48.94], [0.93, 6.62, 47.6], [0.96, 2.78, 47.6], [-4.66, 8.06, 47.61], [-0.33, 5.56, 47.44], [-4.19, 10.56, 47.44], [1.87, 6.51, 46.24], [0.02, 2.89, 46.24], [-1.46, 4.7, 45.73], [-0.66, 1.34, 44.79], [-0.77, 6.29, 44.35], [-3.74, 9.83, 44.35], [-4.69, 9.97, 43.03], [0.18, 6.15, 43.03], [0.95, 4.7, 43.03], [0.53, 2.14, 43.03], [1.36, 7.26, 43.03], [-3.75, 9.84, 41.7], [-0.77, 6.28, 41.7], [-0.66, 1.34, 41.31], [-1.46, 4.7, 40.28], [0.03, 2.92, 39.89], [1.86, 6.48, 39.89], [0.92, 6.61, 38.56], [0.98, 2.79, 38.56], [-4.66, 8.06, 38.56], [-0.27, 5.5, 38.56], [-4.24, 10.62, 38.56], [1.86, 6.48, 37.23], [0.03, 2.92, 37.23], [-1.46, 4.7, 36.84], [-0.66, 1.34, 35.82], [-0.77, 6.28, 35.42], [-3.75, 9.84, 35.42], [-4.69, 9.97, 34.09], [0.18, 6.15, 34.09], [0.95, 4.7, 34.09], [0.53, 2.14, 34.09], [1.36, 7.26, 34.09], [-3.7, 9.86, 32.8], [-0.77, 6.3, 32.78], [-0.69, 1.33, 32.34], [-1.36, 4.7, 31.33], [0.2, 2.99, 31.2], [1.9, 6.49, 30.85], [0.95, 6.6, 29.49], [1.07, 2.75, 29.83], [-4.43, 8.12, 29.94], [-0.25, 5.46, 29.54], [-4.2, 10.64, 29.75], [1.79, 6.33, 28.14], [0.06, 2.7, 28.62], [-1.25, 4.25, 28.0]], "relaxed_positions_A": [[3.2, 6.72, 7.0], [-3.21, 10.08, 8.44], [-4.81, 6.72, 8.16], [-1.6, 8.83, 8.17], [-1.6, 11.32, 8.17], [-3.2, 13.44, 9.61], [-3.21, 10.08, 10.43], [-3.2, 6.72, 11.66], [-1.6, 10.08, 11.75], [-4.81, 5.4, 11.71], [-1.6, 8.03, 11.71], [-3.2, 10.08, 13.0], [-3.2, 6.72, 13.75], [-3.2, 10.08, 15.06], [-1.6, 6.72, 15.06], [-1.6, 8.77, 15.06], [-1.6, 11.39, 15.06], [-3.2, 6.72, 16.37], [-3.2, 10.08, 17.11], [-3.2, 6.72, 18.42], [-1.6, 10.08, 18.42], [-4.81, 5.41, 18.42], [-1.6, 8.03, 18.42], [-3.2, 10.08, 19.73], [-3.2, 6.72, 20.47], [-3.17, 10.07, 21.79], [-1.61, 6.7, 21.92], [-1.58, 8.74, 21.77], [-1.59, 11.38, 21.7], [-3.22, 6.68, 23.23], [-3.09, 10.13, 23.81], [-3.18, 6.79, 25.69], [-1.49, 10.04, 25.74], [-4.89, 5.46, 25.69], [-1.49, 8.01, 25.56], [-3.42, 9.95, 26.36], [-0.0, 6.72, 7.0], [-0.0, 3.36, 8.44], [1.6, 6.72, 8.16], [-4.81, 8.83, 8.17], [1.6, 4.6, 8.17], [0.0, 6.72, 9.61], [-0.0, 3.36, 10.43], [-3.2, 13.44, 11.66], [-4.81, 10.08, 11.75], [1.6, 5.4, 11.71], [-4.81, 8.03, 11.71], [0.0, 3.36, 13.0], [0.0, 0.0, 13.75], [0.0, 3.36, 15.06], [-4.81, 6.72, 15.06], [-4.81, 8.77, 15.06], [1.6, 4.67, 15.06], [0.0, 0.0, 16.37], [0.0, 3.36, 17.11], [0.0, 0.0, 18.42], [-4.81, 10.08, 18.42], [1.6, 5.41, 18.42], [-4.81, 8.03, 18.42], [0.0, 3.36, 19.73], [0.0, 0.0, 20.47], [0.01, 3.33, 21.68], [-4.74, 6.7, 21.75], [-4.78, 8.75, 21.76], [1.61, 4.65, 21.77], [-6.37, 6.65, 22.97], [0.06, 3.27, 23.66], [0.1, 0.04, 24.89], [1.66, 3.35, 24.92], [1.83, 5.46, 25.32], [-4.77, 7.99, 25.2], [0.06, 3.64, 26.09], [-3.21, 6.72, 7.0], [-0.0, 10.08, 8.44], [-1.6, 6.72, 8.16], [-1.6, 2.11, 8.17], [-1.6, 4.6, 8.17], [-3.2, 6.72, 9.61], [-0.0, 10.08, 10.43], [-0.0, 6.72, 11.66], [-1.6, 3.36, 11.75], [-1.6, 5.4, 11.71], [1.6, 8.03, 11.71], [-3.2, 3.36, 13.0], [0.0, 6.72, 13.75], [0.0, 10.08, 15.06], [1.6, 6.72, 15.06], [-1.6, 2.05, 15.06], [-1.6, 4.67, 15.06], [0.0, 6.72, 16.37], [0.0, 10.08, 17.11], [0.0, 6.72, 18.42], [-1.6, 3.36, 18.42], [-1.6, 5.41, 18.42], [1.6, 8.03, 18.42], [0.0, 10.08, 19.73], [0.0, 6.72, 20.47], [-0.02, 10.07, 21.81], [1.57, 6.7, 21.75], [-1.62, 2.03, 21.81], [-1.59, 4.64, 21.82], [0.04, 6.66, 23.24], [-0.09, 10.14, 23.88], [0.15, 6.73, 25.42], [-1.56, 3.37, 24.87], [-1.57, 5.51, 25.55], [1.73, 8.02, 25.1], [-2.82, 3.3, 26.43], [-3.41, 11.56, 48.59], [-1.81, 10.02, 48.53], [-3.41, 6.39, 48.53], [-4.23, 6.76, 47.19], [-0.99, 9.65, 47.18], [-0.21, 8.2, 47.2], [-5.49, 5.7, 47.03], [-2.94, 3.98, 47.03], [-3.29, 6.65, 45.83], [-1.93, 9.76, 45.83], [-3.41, 11.57, 45.32], [-2.61, 8.21, 44.38], [-5.93, 6.44, 43.94], [-2.49, 3.25, 43.94], [-3.44, 3.39, 42.62], [-4.98, 6.3, 42.62], [-4.21, 4.84, 42.62], [-1.42, 9.01, 42.62], [-3.79, 7.4, 42.62], [-2.5, 3.26, 41.29], [-5.92, 6.43, 41.29], [-2.61, 8.2, 40.9], [-3.41, 11.56, 39.87], [-1.92, 9.79, 39.48], [-3.3, 6.62, 39.48], [-4.24, 6.75, 38.15], [-0.98, 9.66, 38.15], [-0.2, 8.2, 38.15], [-5.43, 5.65, 38.15], [-2.99, 4.04, 38.15], [-3.3, 6.62, 36.82], [-1.92, 9.79, 36.82], [-3.41, 11.56, 36.43], [-2.61, 8.2, 35.4], [-5.92, 6.43, 35.01], [-2.5, 3.26, 35.01], [-3.44, 3.39, 33.68], [-4.98, 6.3, 33.68], [-4.21, 4.84, 33.68], [-1.42, 9.01, 33.68], [-3.79, 7.4, 33.68], [-2.49, 3.21, 32.38], [-5.92, 6.45, 32.35], [-2.65, 8.2, 31.88], [-3.31, 11.59, 30.97], [-1.88, 9.9, 30.57], [-3.09, 6.4, 30.48], [-4.04, 6.78, 29.22], [-0.93, 9.72, 29.25], [-0.55, 8.12, 29.17], [-5.41, 5.91, 29.19], [-2.73, 3.78, 29.42], [-3.3, 6.74, 27.74], [-1.7, 10.25, 27.93], [-3.51, 11.69, 27.68], [-1.81, 4.84, 48.59], [-0.21, 3.3, 48.53], [1.4, 6.39, 48.53], [0.58, 6.76, 47.19], [0.61, 2.93, 47.18], [-5.01, 8.2, 47.2], [-0.68, 5.7, 47.03], [-4.54, 10.7, 47.03], [1.52, 6.65, 45.83], [-0.33, 3.04, 45.83], [-1.81, 4.85, 45.32], [-1.01, 1.49, 44.38], [-1.12, 6.44, 43.94], [-4.09, 9.97, 43.94], [-5.04, 10.11, 42.62], [-0.18, 6.3, 42.62], [0.6, 4.84, 42.62], [0.18, 2.29, 42.62], [1.01, 7.4, 42.62], [-4.1, 9.98, 41.29], [-1.12, 6.43, 41.29], [-1.01, 1.48, 40.9], [-1.81, 4.84, 39.87], [-0.32, 3.07, 39.48], [1.51, 6.62, 39.48], [0.57, 6.75, 38.15], [0.63, 2.94, 38.15], [-5.01, 8.2, 38.15], [-0.62, 5.65, 38.15], [-4.59, 10.76, 38.15], [1.51, 6.62, 36.82], [-0.32, 3.07, 36.82], [-1.81, 4.84, 36.43], [-1.01, 1.48, 35.4], [-1.12, 6.43, 35.01], [-4.1, 9.98, 35.01], [-5.04, 10.11, 33.68], [-0.18, 6.3, 33.68], [0.6, 4.84, 33.68], [0.18, 2.29, 33.68], [1.01, 7.4, 33.68], [-4.03, 10.04, 32.39], [-1.08, 6.49, 32.35], [-1.05, 1.46, 31.94], [-1.66, 4.79, 31.09], [-0.03, 3.1, 30.89], [1.58, 6.8, 30.19], [0.39, 6.8, 29.07], [0.88, 2.77, 29.57], [-4.44, 8.28, 29.82], [-0.58, 5.54, 29.33], [-4.55, 10.78, 29.28], [0.88, 6.53, 27.48], [-0.13, 2.44, 28.39], [-1.27, 4.15, 27.81]], "largest_force_eV_per_A": 0.03}, "run_times": ["structure search with the learned potential PET-MAD and D3 (218 atoms): 420 s on 16 vCPUs (Intel Xeon).", "r²SCAN+rVV10 potentials and edges of a bulk crystal in our DFT code, 2 runs (6 to 11 atoms): 6 s each on 16 vCPUs (AMD EPYC, Intel Xeon).", "HSE06 band edges of a bulk crystal in our DFT code, 2 runs (6 to 11 atoms): 5 to 8 s each on 16 vCPUs (AMD EPYC).", "r²SCAN+rVV10 relaxation of a slab in our DFT code, 3 runs (108 to 218 atoms): 81 to 1,454 s each on 16 vCPUs (AMD EPYC).", "r²SCAN+rVV10 single point of a slab in our DFT code (218 atoms): 474 s on 60 vCPUs (Intel Xeon).", "r²SCAN+rVV10 single point of a slab in our DFT code, 2 runs (108 to 110 atoms): 124 to 300 s each on 16 vCPUs (AMD EPYC, Intel Xeon)."]}